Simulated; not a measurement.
{"property": "energy of slip along a plane", "host": "SiC", "host_structure": "4H", "slip": "slip by 1/3[-1 1 0 0] on (0 0 0 1), in the glide set", "condition": "2×10²⁰ free electrons per cm³", "series": ["The slip by 1/3[-1 1 0 0] on (0 0 0 1), in the glide set in 4H-SiC, by free carriers"], "definition": "It's the generalised stacking-fault energy: the excess over the perfect crystal, for each unit of area, as the crystal above a plane slips on that below. Its highest value is the unstable fault energy, and isn't a dislocation's Peierls barrier. On the straight path the atoms and the cell relax only along the normal. No atom relaxes along the vector, and the plane keeps its smallest cell, so a lower route may exist. Where the plane has unlike gaps between its layers of atoms, the curve is for one of them, which the structure shows. The carriers have a uniform background of opposite charge in place of dopants, in the neutral crystal's lattice. The smearing weakens their binding, and a deep level can draw only on the carriers of this short cell.", "method": "r²SCAN, with plane waves and PAW, in a leaning periodic cell of 16 atoms with no vacuum, and one slip plane in its 20 Å. The learned potential PET-MAD mapped 77 shifts, up to 0.6 Å to either side of the straight path, in the unstrained neutral crystal. It found no route over 4% lower, and r²SCAN's top fell by under 2% when it was shaken and freed sideways. The plane waves faded out smoothly about a cutoff of 390 eV, with Gaussian smearing of 0.1 eV, and energies are taken to zero width. It was relaxed on 12×12×1 k-points, and its energy is on 26×26×2. The DFT code's search for lower electronic states ran on each final structure, and included magnetic ones. HSE06, PBEsol and LDA repeated the highest points and the end as single points on r²SCAN's structures, at 390, 390 and 390 eV. The structures were scaled by 1.000 for PBEsol and 0.994 for LDA, which brings the pure host to that functional's own volume. HSE06 took the coarser mesh, and its energies add r²SCAN's change from that to the finer one. There is no spin–orbit coupling, and no vibration or temperature. Neighbours are listed out to 2.30 Å, or to 1.22 times the nearest one's distance if that is more.", "known_errors": "The energy of slip hasn't been checked against measurements. Cells half as long again moved six curves' tops by 0.3% on average. A search on a wider grid, with about four times the points, found no lower unbroken path for any of 20 curves drawn at random. The effect of strain or of carriers hasn't been checked against measurements.", "geometry_r2SCAN": {"vector_in_the_printed_cells_ang": [0.0, -1.777, 0.0], "its_length_ang": 1.777, "gap_between_the_atomic_planes_ang": 0.624}, "straight_path": {"highest_energy_mJ_per_m2": {"r2SCAN": 3101, "HSE06": 3167, "PBEsol": 2985, "LDA": 3079}, "agreement": "The methods agree on the sign. They span 182, or 6% of their mean size.", "its_share_of_the_vector": 0.5, "steepest_slope_r2SCAN_GPa": 55.46, "curve_r2SCAN": {"share_of_the_vector": [0.1, 0.2, 0.3, 0.4, 0.5, 0.6, 0.7, 0.8, 0.9, 1.0], "energy_mJ_per_m2": [447, 1375, 2282, 2893, 3101, 2881, 2266, 1361, 442, -1.0], "restoring_stress_GPa": [44.3, 55.24, 44.3, 23.55, -0.38, -24.05, -44.33, -54.97, -43.9, 0.0], "expansion_along_the_normal_ang": [0.02, 0.05, 0.08, 0.11, 0.12, 0.11, 0.08, 0.05, 0.02, 0.0], "shortest_distance_across_the_plane_ang": ["C–Si 1.82", "C–Si 1.77", "C–Si 1.75", "C–Si 1.74", "C–Si 1.74", "C–Si 1.74", "C–Si 1.75", "C–Si 1.77", "C–Si 1.82", "C–Si 1.88"]}, "at_the_highest_point_r2SCAN": {"on_the_coarser_mesh_mJ_per_m2": 3099, "nearest_inequivalent_atoms": [{"element": "C", "height_ang": -2.89, "neighbours_ang": "1 Si at 1.879, 3 Si at 1.887", "bader_charge_e": -2.89}, {"element": "Si", "height_ang": -2.26, "neighbours_ang": "1 C at 1.852, 3 C at 1.887", "bader_charge_e": 2.9}, {"element": "C", "height_ang": -0.41, "neighbours_ang": "2 Si at 1.739, 1 Si at 1.852", "bader_charge_e": -2.82}, {"element": "Si", "height_ang": 0.41, "neighbours_ang": "2 C at 1.739, 1 C at 1.866", "bader_charge_e": 2.81}, {"element": "C", "height_ang": 2.27, "neighbours_ang": "1 Si at 1.866, 3 Si at 1.885", "bader_charge_e": -2.92}, {"element": "Si", "height_ang": 2.9, "neighbours_ang": "4 C at 1.886", "bader_charge_e": 2.89}], "cell_ang": [[3.078, 0.0, 0.0], [1.539, 2.665, 0.0], [0.0, -0.888, 20.272]], "atoms_ang": ["Si 3.078 0.000 0.329", "C 3.078 0.000 2.210", "Si 1.539 0.888 2.850", "C 1.539 0.888 4.736", "Si 3.078 0.000 5.371", "C 3.078 0.000 7.250", "Si 3.078 1.777 7.885", "C 3.078 1.777 9.737", "Si 1.539 1.777 10.548", "C 1.539 1.777 12.414", "Si 1.539 0.000 13.041", "C 1.539 0.000 14.931", "Si 1.539 1.777 15.562", "C 1.539 1.777 17.444", "Si 3.078 0.888 18.081", "C 3.078 0.888 19.970"]}}, "energy_at_the_straight_path's_end_mJ_per_m2": {"r2SCAN": -1.0, "PBEsol": 1.6, "LDA": 1.7}, "perfect_crystal_r2SCAN": {"space_group": "P6_3mc (186)", "unstrained_cell_to_which_the_indices_refer": {"a_ang": 3.078, "b_ang": 3.078, "c_ang": 10.076, "alpha": 90.0, "beta": 90.0, "gamma": 120.0}, "bulk_modulus_at_fixed_shape_and_sites_GPa": 227, "unstrained_gap_eV": 2.61, "atoms": [{"element": "Si", "neighbours_ang": "3 C at 1.883, 1 C at 1.889", "bader_charge_e": 2.9}, {"element": "C", "neighbours_ang": "4 Si at 1.887", "bader_charge_e": -2.9}, {"element": "Si", "neighbours_ang": "3 C at 1.886, 1 C at 1.895", "bader_charge_e": 2.88}, {"element": "C", "neighbours_ang": "3 Si at 1.883, 1 Si at 1.895", "bader_charge_e": -2.89}]}, "run_times": ["r²SCAN relaxation of the perfect crystal, in the DFT code (8 atoms): 12 s on 8 vCPUs (AMD EPYC).", "a search of paths of slip on the learned potential PET-MAD (16 atoms): 25 s on 16 vCPUs (Intel Xeon).", "r²SCAN single points of the perfect crystal, in the DFT code (16 atoms): 25 s on 8 vCPUs (AMD EPYC).", "r²SCAN relaxations and single points along a slip, in the DFT code, 2 runs (16 atoms): 94 to 408 s each on 16 vCPUs (AMD EPYC).", "HSE06 single points on r²SCAN's structures, in the DFT code (16 atoms): 19 s on one H200.", "PBEsol search for the perfect crystal's volume, in the DFT code (8 atoms): 4 s on 8 vCPUs (AMD EPYC).", "PBEsol single points on r²SCAN's structures, in the DFT code (16 atoms): 28 s on 16 vCPUs (AMD EPYC).", "LDA search for the perfect crystal's volume, in the DFT code (8 atoms): 5 s on 8 vCPUs (AMD EPYC).", "LDA single points on r²SCAN's structures, in the DFT code (16 atoms): 31 s on 16 vCPUs (AMD EPYC)."]}